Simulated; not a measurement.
{"material": "amorphous Y₄₃Si₃₈Al₁₉ oxynitride with 10% N", "family": "silicate, aluminate and oxynitride glasses", "design": {"Al": 19, "Mg": 0, "Sr": 0, "La": 0, "Y": 43, "Sc": 0, "Ta": 0, "Ti": 0, "nitrogen": 10}, "nominal_atomic_percent": {"Y": 16.48, "Si": 14.56, "Al": 7.28, "O": 55.51, "N": 6.17}, "method": "One small cell of this glass, which a learned potential quenched from the melt. r²SCAN in the DFT code relaxed the atoms without spin, in a cell whose volume the potential had set, and HSE06 was run on the result. A gap lies between a cell's highest filled and lowest empty levels at Γ, so tail and defect states count. The formation energy is from the elements' crystals and O₂ and N₂ molecules, with no correction. The quench is many orders of magnitude faster than any real melt's, and the glass has no hydrogen or pores, so a deposited film may be denser or lighter. This composition may crystallise, unmix or lose nitrogen when it is really melted.", "check_against_measurements": "None of these values has been checked against measurements.", "atoms_in_the_cell": {"Al": 6, "N": 5, "O": 43, "Si": 11, "Y": 13}, "shows_crystalline_order": false, "formation_energy_ev_per_atom": -3.143, "r2scan_gap_ev": 4.183, "hse06_gap_ev": 5.096, "relaxation": {"converged": true, "steps": 5, "energy_change_ev": -0.07, "largest_force_left_ev_per_angstrom": 0.045}, "structure_from_the_learned_potential": {"cubic_cell_side_angstrom": 10.072, "positions_angstrom": {"Al": [[0.971, 7.917, 9.93], [4.954, 1.103, 8.464], [4.338, 8.335, 9.636], [3.646, 2.915, 5.674], [5.742, 8.334, 6.825], [7.778, 0.675, 8.388]], "N": [[4.021, 2.735, 8.96], [7.427, 7.542, 6.819], [9.117, 0.535, 4.203], [1.298, 9.303, 5.437], [7.589, 2.483, 2.867]], "O": [[4.857, 8.066, 5.316], [0.542, 1.76, 6.106], [1.491, 2.202, 9.523], [4.824, 2.455, 4.46], [5.42, 0.04, 6.995], [0.589, 6.409, 0.715], [3.254, 1.967, 1.492], [9.479, 6.337, 5.681], [7.042, 5.054, 5.549], [1.619, 0.911, 3.294], [1.241, 0.093, 7.913], [7.825, 7.664, 1.291], [4.237, 0.009, 9.669], [8.376, 5.08, 8.668], [2.187, 6.065, 6.173], [2.261, 3.579, 4.915], [4.908, 5.71, 2.962], [6.564, 1.901, 8.365], [9.327, 8.403, 9.425], [0.647, 8.545, 2.958], [5.211, 7.354, 0.753], [9.816, 4.136, 3.68], [5.04, 7.626, 8.24], [3.121, 1.275, 6.254], [1.0, 9.793, 0.313], [8.375, 2.748, 5.966], [8.532, 0.203, 6.83], [7.142, 9.468, 9.446], [1.267, 7.295, 8.254], [8.47, 0.12, 1.59], [5.729, 4.883, 8.901], [10.062, 2.881, 1.523], [4.594, 3.947, 6.742], [6.533, 10.019, 3.4], [3.275, 5.484, 8.628], [0.972, 4.627, 7.927], [8.389, 4.869, 1.693], [7.709, 6.986, 3.964], [1.932, 6.03, 3.134], [2.42, 4.168, 0.785], [2.741, 7.956, 0.297], [9.226, 1.34, 9.102], [3.894, 8.891, 3.123]], "Si": [[0.659, 0.846, 9.273], [9.042, 1.313, 5.726], [8.254, 9.012, 0.5], [0.603, 9.851, 3.92], [1.965, 5.912, 7.745], [7.877, 0.801, 2.982], [8.867, 3.494, 2.456], [1.66, 0.575, 6.403], [2.902, 2.74, 0.113], [7.813, 6.506, 5.532], [4.357, 4.27, 8.336]], "Y": [[10.027, 4.44, 9.923], [5.981, 7.736, 2.814], [4.804, 0.217, 4.765], [6.116, 4.063, 3.749], [3.269, 6.084, 1.426], [2.755, 7.427, 4.582], [2.776, 9.931, 1.616], [9.708, 6.529, 2.726], [0.402, 4.289, 5.784], [6.929, 6.701, 9.271], [7.112, 3.836, 7.45], [1.789, 3.122, 2.862], [9.656, 8.228, 7.039]]}}, "structure_relaxed_by_dft": {"cubic_cell_side_angstrom": 10.072, "positions_angstrom": {"Al": [[0.971, 7.92, 9.925], [4.961, 1.107, 8.471], [4.322, 8.327, 9.627], [3.635, 2.932, 5.662], [5.741, 8.333, 6.818], [7.785, 0.687, 8.401]], "N": [[4.025, 2.746, 8.957], [7.424, 7.534, 6.824], [9.145, 0.545, 4.206], [1.296, 9.306, 5.456], [7.591, 2.475, 2.875]], "O": [[4.876, 8.076, 5.301], [0.555, 1.771, 6.112], [1.506, 2.205, 9.536], [4.827, 2.477, 4.464], [5.414, 0.041, 6.99], [0.567, 6.405, 0.713], [3.273, 1.959, 1.492], [9.48, 6.354, 5.659], [7.058, 5.052, 5.527], [1.647, 0.887, 3.296], [1.264, 0.108, 7.928], [7.807, 7.675, 1.276], [4.233, 0.003, 9.665], [8.354, 5.058, 8.67], [2.186, 6.052, 6.164], [2.237, 3.571, 4.913], [4.911, 5.704, 2.963], [6.568, 1.911, 8.375], [9.324, 8.408, 9.425], [0.659, 8.524, 2.998], [5.192, 7.35, 0.746], [9.809, 4.122, 3.676], [5.044, 7.635, 8.234], [3.127, 1.285, 6.244], [1.001, 9.799, 0.324], [8.387, 2.749, 5.982], [8.535, 0.206, 6.837], [7.133, 9.483, 9.453], [1.268, 7.286, 8.249], [8.477, 0.117, 1.595], [5.726, 4.885, 8.873], [10.052, 2.887, 1.519], [4.583, 3.963, 6.732], [6.559, 10.009, 3.432], [3.261, 5.488, 8.622], [0.949, 4.635, 7.919], [8.378, 4.859, 1.707], [7.702, 6.986, 3.958], [1.928, 6.026, 3.133], [2.419, 4.157, 0.796], [2.734, 7.953, 0.319], [9.235, 1.351, 9.116], [3.898, 8.861, 3.112]], "Si": [[0.67, 0.854, 9.287], [9.06, 1.317, 5.743], [8.244, 9.019, 0.492], [0.621, 9.843, 3.931], [1.953, 5.901, 7.735], [7.889, 0.8, 2.992], [8.861, 3.487, 2.449], [1.669, 0.588, 6.415], [2.915, 2.74, 0.121], [7.814, 6.511, 5.521], [4.344, 4.282, 8.323]], "Y": [[10.007, 4.447, 9.925], [5.973, 7.735, 2.807], [4.812, 0.213, 4.75], [6.123, 4.072, 3.747], [3.273, 6.074, 1.427], [2.764, 7.421, 4.572], [2.793, 9.925, 1.608], [9.699, 6.512, 2.748], [0.388, 4.278, 5.781], [6.907, 6.702, 9.262], [7.102, 3.846, 7.438], [1.769, 3.108, 2.85], [9.657, 8.23, 7.025]]}}, "run_times": ["a learned potential's quench at 7 K/ps in LAMMPS, 4 melts to a run, 4 runs (397 to 402 atoms): 4,214 to 4,587 s each on 4 vCPUs (AMD EPYC).", "a learned potential's quench of 6 small cells in LAMMPS (81 atoms): 195 s on 4 vCPUs (AMD EPYC).", "r²SCAN relaxation, 6 runs (78 to 81 atoms): 33 to 79 s each on 16 vCPUs (Intel Xeon).", "r²SCAN single point, 6 runs (78 to 81 atoms): 9 to 16 s each on 16 vCPUs (Intel Xeon).", "HSE06 single point, 6 runs (78 to 81 atoms): 19 to 38 s each on 16 vCPUs (Intel Xeon)."]}